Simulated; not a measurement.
{"title": "Diffusion of Ar through CuAl₂, as an interstitial", "series": ["Ar in intermetallic compounds, between the sites", "Light impurities in CuAl₂, between the sites"], "method": "Plane-wave PAW DFT in VASP 6.6.1, in a neutral periodic cell of the ideal crystal, of fixed size, with no spin–orbit coupling. The supercells have no spin, though PBEsol tested the guest's main structures for a moment. The learned potentials PET-MAD-S 1.6 and PET-OMat-S 1.0 proposed structures and shaped the optimiser's steps, and give none of the values. r²SCAN relaxed them with quicker settings: a coarse 2×2×2 k-mesh, a smearing of 0.2 eV, a cutoff of 400 eV, and softer PAW datasets, some with fewer semicore shells. Those also gave the guest's force constants, by central differences with the host held still. Its final energies are single points at 500 eV, with the recommended or harder datasets, on a 5×5×5 mesh in the coarse mesh's density (Harris's energy), extrapolated from a smearing of 0.1 eV to none. For those each structure was given any symmetry that it had within 0.1 Å, and stretched to those datasets' lattice, which was relaxed at 800 eV. r²SCAN+rVV10, PBEsol and RPBE gave single points at those structures on the coarse mesh, stretched to each one's own lattice (for r²SCAN+rVV10 only to first order, by the pressure), and take r²SCAN's correction for the mesh and its force constants. Each relaxed its own gases and elements.", "search": "Between them the potentials found 26 forms and tried 118 paths. r²SCAN's runs on those that could matter numbered 50 for single points, 2 for relaxations and 5 for searches for saddles. Each new saddle that converged was followed down to its ends. Twenty random cases were searched again, harder and from another seed but with the same potentials. They gave no path that was over 0.02 eV (1%) lower. The guest may push out a host atom that stays near, but the crystal has no other defect. In a real film, grain boundaries are often much faster than the lattice.", "definitions": "A migration barrier is the highest saddle of the lowest path found on which the guest can travel without end in those directions, over its lowest form. Directions are on the conventional cell's three axes. The diffusivity is a lone interstitial's, from harmonic transition-state theory for each hop found, summed over the crystal's network of them. It counts only the guest's own vibrations, and leaves out the host's, tunnelling, recrossing, expansion, melting and changes of phase. The theory fails where a barrier is under a few kT, and an error of 0.1 eV is 0.75 decades at 400 °C. The activation energy and D₀ are those of the tangent to ln D against 1/kT. The permeability is the interstitials' steady flux times a film's thickness, with 1 bar of each named gas on one side and no guest on the other. It assumes a dilute solution, surfaces in equilibrium with the gases, and that no compound of the guest forms, so under a reactive gas it's only a coefficient, to be scaled down to the guest's real activity. A relaxation volume is the defect's swelling of the crystal at a fixed shape: the rise in the cell's pressure times its volume, over the bulk modulus for an even scaling of the perfect crystal. A free crystal's can differ much where the crystal is anisotropic or its atoms shift under pressure, and a small one even in sign. The strain energy is roughly what the even swelling would release, and hasn't been taken off.", "known_errors": "We found no sound measurement for this sort of guest and host, so these values are unchecked. In tests, a still finer mesh moved barriers by up to 0.04 eV (3%) in eight cases, harder datasets at 600 eV by up to 0.01 eV (1%) in six, and a self-consistent density by as much in five. The fine mesh's own correction can be 0.2 eV (about 10%), so the path that the coarse one chose may not be quite the lowest. The cell's size wasn't tested. Relaxation volumes come from the coarse mesh, and were up to 12% off for five interstitials, and probably about 20% for copper's vacancy, though one doubtful test gave 50%. A hop that seemed to lie well under the highest had only one single point, which can miss its top.", "doubts": ["Some of these results are doubtful; see the notes after them."], "host": {"name": "CuAl₂", "structure": "the θ phase", "space_group": "I4/mcm (140)", "r²SCAN lattice constants, Å": [5.994, 5.994, 4.793], "r²SCAN bulk modulus, under a uniform stretch with no relaxation, GPa": 113, "supercell": "96 sites, about 12 Å or more from their images", "formation energy, eV per atom": {"r²SCAN": -0.16, "r²SCAN+rVV10": -0.15, "PBEsol": -0.17, "RPBE": -0.15}, "r²SCAN mean Bader charges, e": {"Cu": -2.06, "Al": 1.03}}, "traps": "In r²SCAN, the Al vacancy binds this guest by 2.54 eV. In r²SCAN, the Cu vacancy binds this guest by 1.70 eV. That vacancy isn't a plain one: with the guest a host atom takes another element's site. With vacancies in equilibrium, r²SCAN has at most about 10^-9 of the guests as interstitials at 400 °C. So a measured diffusivity would be that much lower, unless the guest moves faster with vacancies, which wasn't calculated. Such traps lower the effective diffusivity, but not the steady permeation by interstitials.", "values": {"migration barrier along [0 0 1], eV": {"static": {"r²SCAN": 0.29, "r²SCAN+rVV10": 0.26, "PBEsol": 0.08, "RPBE": 0.18}, "with zero-point energies": {"r²SCAN": 0.29, "r²SCAN+rVV10": 0.25, "PBEsol": 0.07, "RPBE": 0.17}}, "migration barrier in all three dimensions, eV": {"static": {"r²SCAN": 1.97, "r²SCAN+rVV10": 1.95, "PBEsol": 1.57, "RPBE": 1.56}, "with zero-point energies": {"r²SCAN": 1.96, "r²SCAN+rVV10": 1.94, "PBEsol": 1.56, "RPBE": 1.55}}, "agreement": "r²SCAN, r²SCAN+rVV10, PBEsol and RPBE put the lowest static barrier from 0.08 to 0.29 eV, a spread of 72% of r²SCAN's value. Only r²SCAN is at its own minimum and saddle, which may explain part of that.", "diffusivity in the fastest direction": {"direction, in r²SCAN at 400 °C": "along [0 0 1]", "log₁₀ D, with D in m²/s": {"100 °C": {"r²SCAN": -11.1, "r²SCAN+rVV10": -10.6, "PBEsol": -8.2, "RPBE": -9.5}, "400 °C": {"r²SCAN": -9.3, "r²SCAN+rVV10": -9.1, "PBEsol": -7.7, "RPBE": -8.5}, "800 °C": {"r²SCAN": -8.5, "r²SCAN+rVV10": -8.4, "PBEsol": -7.5, "RPBE": -8.0}}, "activation energy at 400 °C, eV": {"r²SCAN": 0.29, "r²SCAN+rVV10": 0.26, "PBEsol": 0.08, "RPBE": 0.18}, "log₁₀ D₀ at 400 °C, with D₀ in m²/s": {"r²SCAN": -7.1, "r²SCAN+rVV10": -7.1, "PBEsol": -7.1, "RPBE": -7.1}}, "diffusivity in the slowest direction": {"direction, in r²SCAN at 400 °C": "within the (0 0 1) plane", "log₁₀ D, with D in m²/s": {"100 °C": {"r²SCAN": -33.2, "r²SCAN+rVV10": -32.9, "PBEsol": -27.8, "RPBE": -27.7}, "400 °C": {"r²SCAN": -21.3, "r²SCAN+rVV10": -21.2, "PBEsol": -18.3, "RPBE": -18.3}, "800 °C": {"r²SCAN": -15.9, "r²SCAN+rVV10": -15.8, "PBEsol": -14.0, "RPBE": -13.9}}, "activation energy at 400 °C, eV": {"r²SCAN": 1.97, "r²SCAN+rVV10": 1.95, "PBEsol": 1.57, "RPBE": 1.56}, "log₁₀ D₀ at 400 °C, with D₀ in m²/s": {"r²SCAN": -6.6, "r²SCAN+rVV10": -6.6, "PBEsol": -6.6, "RPBE": -6.6}}, "log₁₀ of the permeability in the fastest direction, in atoms m⁻¹ s⁻¹": {"under Ar": {"100 °C": {"r²SCAN": -73.1, "r²SCAN+rVV10": -71.9, "PBEsol": -66.5, "RPBE": -67.7}, "400 °C": {"r²SCAN": -33.9, "r²SCAN+rVV10": -33.2, "PBEsol": -30.2, "RPBE": -30.9}, "800 °C": {"r²SCAN": -15.7, "r²SCAN+rVV10": -15.3, "PBEsol": -13.4, "RPBE": -13.8}}}}, "the lowest form, in r²SCAN": {"form": "The guest lies 1.81 Å from the nearest site, which is one of Al. Sites with no atom of their own within 0.7 Å: Al (1.8 Å from the guest), Al (1.8 Å from the guest), Al (1.8 Å from the guest), Al (1.8 Å from the guest). An atom of Al (2.6 Å from the guest) lies off the sites, or shares one. An atom of Al (2.6 Å from the guest) lies off the sites, or shares one. An atom of Al (2.6 Å from the guest) lies off the sites, or shares one. An atom of Al (2.6 Å from the guest) lies off the sites, or shares one.", "guest's nearest atoms' distances, Å": {"Al": [2.55, 2.55, 2.55, 2.55, 3.28, 3.28, 3.28, 3.28], "Cu": [3.09, 3.09, 3.09, 3.09]}, "guest's Bader charge, e": -0.34, "guest's Bader volume, Å³": 18.1, "quanta of the guest's vibrations, meV": [12, 27, 27], "relaxation volume, Å³": 38.6, "strain energy of the fixed cell, eV": 0.38, "atoms around the guest (x y z from it, Å)": "Al 1.56 -1.56 1.29; Al -1.56 1.56 1.29; Al -1.56 -1.56 -1.29; Al 1.56 1.56 -1.29; Cu 3.09 0.00 0.00; Cu -3.09 0.00 0.00; Cu 0.00 3.09 0.00; Cu 0.00 -3.09 0.00; Al 2.13 2.13 1.30; Al -2.13 -2.13 1.30; Al 2.13 -2.13 -1.30; Al -2.13 2.13 -1.30"}, "the highest saddle for travel along [0 0 1], in r²SCAN": {"on a hop in which": "the guest moves 1.19 Å", "form": "The guest lies 1.36 Å from the nearest site, which is one of Al. Sites with no atom of their own within 0.7 Å: Al (1.4 Å from the guest), Al (1.4 Å from the guest). An atom of Al (2.4 Å from the guest) lies off the sites, or shares one. An atom of Al (2.4 Å from the guest) lies off the sites, or shares one.", "guest's nearest atoms' distances, Å": {"Al": [2.38, 2.38, 2.89, 2.89, 3.0, 3.0, 3.05, 3.05]}, "guest's Bader charge, e": -0.38, "guest's Bader volume, Å³": 17.1, "quanta of the guest's vibrations, meV": [21, 27, 29], "relaxation volume, Å³": 35.3, "strain energy of the fixed cell, eV": 0.32, "atoms around the guest (x y z from it, Å)": "Al 1.68 1.68 0.21; Al -1.68 -1.68 0.21; Al 1.16 -1.16 -2.38; Al -1.16 1.16 -2.38; Al -2.12 2.12 0.21; Al 2.12 -2.12 0.21; Al -0.99 0.99 2.71; Al 0.99 -0.99 2.71; Cu -3.03 -0.01 -1.03; Cu 3.03 0.01 -1.03; Cu -0.01 -3.03 -1.03; Cu 0.01 3.03 -1.03; Cu -3.01 0.00 1.40; Cu 3.01 0.00 1.40; Cu 0.00 -3.01 1.40; Cu 0.00 3.01 1.40"}, "the highest saddle for travel in all three dimensions, in r²SCAN": {"on a hop in which": "the guest moves 2.45 Å, an atom of Al moves 1.02 Å and an atom of Al moves 1.01 Å", "form": "The guest lies 1.36 Å from the nearest site, which is one of Al. Sites with no atom of their own within 0.7 Å: Al (1.4 Å from the guest), Al (1.6 Å from the guest). An atom of Al (2.3 Å from the guest) lies off the sites, or shares one. An atom of Al (2.4 Å from the guest) lies off the sites, or shares one.", "guest's nearest atoms' distances, Å": {"Al": [2.32, 2.41, 2.85, 2.85], "Cu": [2.5, 2.5]}, "guest's Bader charge, e": -0.4, "guest's Bader volume, Å³": 16.4, "quanta of the guest's vibrations across the path, meV": [27, 29], "relaxation volume, Å³": 39.3, "strain energy of the fixed cell, eV": 0.39, "atoms around the guest (x y z from it, Å)": "Al 0.61 -0.61 -2.15; Al -1.12 1.12 1.81; Cu -2.01 -1.48 -0.09; Cu 1.48 2.01 -0.09; Al 0.11 -2.55 1.27; Al 2.55 -0.11 1.27; Al -2.75 0.81 -1.32; Al -0.81 2.75 -1.32; Cu -1.74 -1.27 2.35; Cu 1.27 1.74 2.35; Cu -1.74 -1.25 -2.50; Cu 1.25 1.74 -2.50"}, "path": {"about": "These hops can be repeated without end, with any steps between forms that differ by under 0.35 Å, which are taken to have no barrier and aren't listed. Energies here are r²SCAN's with the quicker settings, which can be 0.1 eV or more off, over form A, which is the lowest. A form with no energy wasn't fully relaxed in DFT, and its shape may be a learned potential's.", "forms": {"A": {"energy, eV": 0.0, "form": "The guest lies 1.81 Å from the nearest site, which is one of Al. Sites with no atom of their own within 0.7 Å: Al (1.8 Å from the guest), Al (1.8 Å from the guest), Al (1.8 Å from the guest), Al (1.8 Å from the guest). An atom of Al (2.6 Å from the guest) lies off the sites, or shares one. An atom of Al (2.6 Å from the guest) lies off the sites, or shares one. An atom of Al (2.6 Å from the guest) lies off the sites, or shares one. An atom of Al (2.6 Å from the guest) lies off the sites, or shares one.", "guest's nearest atoms' distances, Å": {"Al": [2.55, 2.55, 2.55, 2.55, 3.28, 3.28, 3.28, 3.28], "Cu": [3.09, 3.09, 3.09, 3.09]}}, "B": {"energy, eV": null, "form": "The guest lies 1.34 Å from the nearest site, which is one of Al. Sites with no atom of their own within 0.7 Å: Al (1.3 Å from the guest), Al (1.4 Å from the guest). An atom of Al (2.4 Å from the guest) lies off the sites, or shares one. An atom of Al (2.4 Å from the guest) lies off the sites, or shares one.", "guest's nearest atoms' distances, Å": {"Al": [2.41, 2.42, 2.93, 2.93, 2.94, 2.94, 3.0, 3.0]}}}, "hops": [{"from": "A", "to": "B", "in which": "the guest moves 1.19 Å", "top, eV": 0.24}, {"from": "B", "to": "A", "in which": "the guest moves 1.19 Å", "top, eV": 0.24}]}, "notes_on_the_results": {"doubts": ["The fixed cell holds 0.38 eV of strain with the lowest interstitial, and in a larger one its energy would probably be lower by half of that or more.", "The fixed cell holds 0.32 eV of strain with the highest saddle, and in a larger one its energy would probably be lower by half of that or more.", "The fixed cell holds 0.39 eV of strain with the highest saddle of a further direction, and in a larger one its energy would probably be lower by half of that or more.", "At a limiting saddle it's mostly the host's atoms that move, so its prefactor assumes a quantum of 20 meV for them."]}, "run_times": ["a perfect crystal, relaxed in r²SCAN in VASP, 4 runs (1 to 6 atoms): 50 to 1,471 s each on 32 vCPUs (AMD EPYC, Intel Xeon).", "a perfect crystal, relaxed in PBEsol in VASP, 3 runs (1 to 6 atoms): 27 to 657 s each on 32 vCPUs (AMD EPYC).", "a perfect crystal, relaxed in RPBE in VASP, 3 runs (1 to 6 atoms): 27 to 984 s each on 32 vCPUs (AMD EPYC, Intel Xeon).", "a perfect crystal, relaxed in r²SCAN+rVV10 in VASP, 3 runs (1 to 6 atoms): 52 to 1,586 s each on 32 vCPUs (AMD EPYC, Intel Xeon).", "a reference gas, relaxed in r²SCAN in VASP, with its vibrations (1 atoms): 55 s on 16 vCPUs (AMD EPYC).", "a reference gas, relaxed in PBEsol in VASP, with its vibrations (1 atoms): 25 s on 16 vCPUs (Intel Xeon).", "a reference gas, relaxed in RPBE in VASP, with its vibrations (1 atoms): 31 s on 16 vCPUs (AMD EPYC).", "a reference gas, relaxed in r²SCAN+rVV10 in VASP, with its vibrations (1 atoms): 80 s on 16 vCPUs (Intel Xeon).", "single points in r²SCAN and r²SCAN+rVV10 in VASP, with Bader charges by critic2, and r²SCAN's levels on the fine mesh, 6 runs (96 to 97 atoms): 1,627 to 4,404 s each on 32 vCPUs (AMD EPYC).", "a PBEsol single point in VASP, on the coarse mesh, 6 runs (96 to 97 atoms): 329 to 595 s each on 16 vCPUs (AMD EPYC, Intel Xeon).", "a RPBE single point in VASP, on the coarse mesh, 6 runs (96 to 97 atoms): 410 to 535 s each on 16 vCPUs (AMD EPYC, Intel Xeon).", "a search for forms and paths with the learned potential PET-MAD-S 1.6, which only proposes structures (97 atoms): 723 s on 8 vCPUs (Intel Xeon).", "a search for forms and paths with the learned potential PET-OMat-S 1.0, which only proposes structures (97 atoms): 509 s on 8 vCPUs (Intel Xeon).", "the choice of the next runs, with any further paths from the learned potential PET-MAD-S 1.6, 9 runs: 2 to 5 s each on 4 vCPUs (AMD EPYC, Intel Xeon).", "a r²SCAN single point in VASP, to screen a proposed structure, 50 runs (97 atoms): 299 to 615 s each on 16 vCPUs (AMD EPYC, Intel Xeon).", "a r²SCAN relaxation in VASP, with the guest's force constants, 2 runs (97 atoms): 1,613 to 2,475 s each on 32 vCPUs (AMD EPYC, Intel Xeon).", "a r²SCAN search for a saddle in VASP, with the guest's force constants and a descent to its ends, 4 runs (97 atoms): 1,974 to 6,913 s each on 32 vCPUs (AMD EPYC).", "a r²SCAN search for a saddle in VASP, from an elastic band, with the guest's force constants and a descent to its ends (97 atoms): 9,536 s on 32 vCPUs (AMD EPYC).", "PBEsol single points in VASP, with and without spin, 2 runs (97 atoms): 1,149 to 1,653 s each on 16 vCPUs (AMD EPYC, Intel Xeon)."]}